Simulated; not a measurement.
{"property": "cleavage with guests", "host": "MoSi2", "host_structure": "C11b", "plane": "(0 0 1)", "guest": "V on Mo sites", "coverage": "2.44 per nm², which is 1 in 4 of the plane's own cells", "series": ["The cleavage of C11b MoSi2 on (0 0 1), with guests on Mo sites, 1 in 4 cells", "The cleavage of C11b MoSi2 on (0 0 1), with V on Mo sites"], "definition": "The guests lie in an ordered sheet at the cut. The work of separation is the energy to part the crystal at a cut, per unit area, and so is the sum of the two new faces' energies. The rigid one moves the two sides apart with no atom relaxed, and the traction is its slope with the opening. The relaxed work's change for each guest is the guest's energy on the new face less that in the crystal, which is the segregation energy in Rice and Wang's theory of embrittlement. A negative one weakens the crystal. The number of guests is fixed, as in a fast fracture, and every cell is neutral. The relaxed work takes them from their lowest form in the crystal to their lowest on a face, and the rigid one parts the crystal as it has relaxed around them. The rigid values are those of one cut. The cut one layer further along, or one that leaves the guests on the other half, can be weaker. Other defects of the same atoms in the crystal, such as an interstitial guest beside a vacancy, weren't searched, and may be lower. The z axis is the plane's normal, so a slab's upper face is (0 0 1).", "method": "r²SCAN in VASP 6.6.1 (a patched build), on 36 sites that are 11.7 Å thick, in a cell of 6.40 × 6.40 Å, with about 12.5 Å of vacuum once they're apart. The learned potential PET-MAD ranked the plane's cuts, of which r²SCAN's lowest was taken, and searched the clean faces for a reconstruction in this cell. It then relaxed the guest from the faces' outermost Mo sites, and from each sort of Mo site in the crystal, in 22 relaxations. r²SCAN relaxed the lowest forms, and every value and structure here is DFT's. In the crystal the plane's lattice and the cell's lean were held, and its height relaxed on the coarser mesh, so the traction at no opening isn't quite zero. The guest started from 6 and 2 μB, which VASP spreads over all its valence electrons, so that its d shell gets under half. In the guest's relaxations, the host's own atoms were given moments only on a face whose clean form has some. Proposed forms in which a layer peels off were left out, since in a metastable crystal they begin another phase. So were clean faces on which the search's heat or hard shakes had put an atom on another element's site, or sunk one metal below another, which takes diffusion. The slab's middle, with 12 of its atoms, was held as in the crystal. The rest was relaxed on 16 k-points, and the energy is on 49 k-points, with Methfessel–Paxton smearing of 0.2 eV and, where its faces differ, a dipole correction. A relaxation had that only if the slab has a gap and its two vacuum levels differ by over 1 eV. The closed cell has the same points in the plane, and its cut was opened by lengthening its third vector, with fewer points along that as it opens, which can move the curve's tail by up to 3% of the work. All values are from plane waves to 600 eV and the PAW datasets Mo_sv_GW, Si and V_sv_GW. Stresses were corrected for the basis's Pulay stress. Moments, parallel on each face, were tried on any d elements among the atoms that lose bonds. A magnetic state is given if it's over 4 meV lower, so where moments are just setting in, a traction can be too high by a few per cent of the peak. PBEsol, RPBE and r²SCAN+rVV10 repeated the key energies, and the traction at r²SCAN's peak, as single points on its structures, strained to their own lattices, but for r²SCAN+rVV10, which is on r²SCAN's. The other functionals had the starting moments of r²SCAN's magnetic states, and tried no others. Bader's charges are from critic2. Neighbours are listed out to 3.14 Å, or to 1.22 times the nearest one's distance if that is more, and gaps are those on the k-mesh. There is no spin–orbit coupling, zero-point motion or temperature.", "known_errors": "Values of this sort haven't been checked against measurements. In a few tests, a finer k-mesh, a thicker slab or single points in a second code, our DFT code, moved a guest's change in the relaxed work by about 0.01 eV, or under 1% of its cell's work. A harder search of 9 random cases moved none by over 0.01 eV. Those forms are included, but a face, or a guest on a site, may have a lower one too. The changes in the rigid work and the traction depend far more on the guest's form, and on how it lies to the cut: with N in AlN, two equally low forms give the first as 0.0 and −1.0 eV. ", "doubts": ["Some of these results are doubtful; see the notes after them."], "change_in_the_relaxed_work_eV_per_guest": {"r2SCAN": -0.21, "PBEsol": -0.09, "RPBE": -0.13, "r2SCAN+rVV10": -0.23}, "agreement_on_that_change": "The methods agree on the sign. They span 0.14 eV, or 85% of their mean size.", "change_in_the_relaxed_work_percent": {"r2SCAN": -1.7, "PBEsol": -0.7, "RPBE": -1.2, "r2SCAN+rVV10": -1.6}, "change_in_the_rigid_work_eV_per_guest": {"r2SCAN": -0.15, "PBEsol": -0.05, "RPBE": -0.09, "r2SCAN+rVV10": -0.17}, "change_in_the_peak_traction_percent": {"r2SCAN": -2.4, "PBEsol": -2.5, "RPBE": -2.5, "r2SCAN+rVV10": -2.4}, "agreement_on_the_traction's_change": "The methods agree on the sign. They span 0.1 percentage points, or 4% of their mean size.", "relaxed_work_of_separation_J_per_m2": {"with_guests": {"r2SCAN": 4.84, "PBEsol": 5.24, "RPBE": 4.29, "r2SCAN+rVV10": 5.39}, "clean": {"r2SCAN": 4.93, "PBEsol": 5.27, "RPBE": 4.35, "r2SCAN+rVV10": 5.48}}, "peak_traction_GPa": {"with_guests": {"r2SCAN": 34.5, "PBEsol": 34.9, "RPBE": 31.4, "r2SCAN+rVV10": 35.5}, "clean": {"r2SCAN": 35.4, "PBEsol": 35.8, "RPBE": 32.2, "r2SCAN+rVV10": 36.3}}, "cut": {"bonds_broken_in_the_cell": "8 Mo–Si of 2.62 Å, 16 Si–Si of 2.63 Å", "outermost_atoms": "4 Si on both faces", "gap_between_its_atomic_planes_ang": 1.33}, "perfect_crystal_r2SCAN": {"space_group": "I4/mmm (139)", "conventional_cell_to_which_the_indices_refer": {"a_ang": 3.202, "c_ang": 7.817}, "atoms": [{"element": "Si", "neighbours_ang": "1 Si at 2.575, 4 Mo at 2.605, 1 Mo at 2.621, 4 Si at 2.628", "bader_charge_e": -0.05}, {"element": "Mo", "neighbours_ang": "8 Si at 2.605, 2 Si at 2.621", "bader_charge_e": 0.09}]}, "guest_in_the_crystal_r2SCAN": {"distance_from_the_cut's_middle_ang": 1.94, "neighbours_ang": "10 Si at 2.579", "bader_charge_e": 0.82, "expansion_along_the_normal_ang": -0.01, "starts_on_the_coarser_mesh": [{"start": "one of the search's, from 6 μB on the guest", "ended": "as the one given"}, {"start": "one of the search's, from 2 μB on the guest", "energy_eV": 0.0}], "structure": {"cell_ang": [[6.404, 0.0, 0.0], [0.0, 6.404, 0.0], [-1.601, -1.601, 11.715]], "atoms_ang": ["Si 0.000 0.000 0.662", "Mo 1.601 -1.601 1.951", "Si 0.000 0.000 3.239", "Si 1.600 -1.602 4.573", "Mo 3.202 -3.202 5.859", "Si 1.601 -1.601 7.160", "Si 3.219 -3.220 8.485", "Si 3.220 -3.219 11.039", "Si 0.000 3.202 0.630", "Mo 1.601 1.601 1.951", "Si 0.000 3.202 3.231", "Si 1.601 1.601 4.571", "Mo 3.202 0.000 5.858", "Si 1.601 1.601 7.147", "Si 3.220 0.017 8.485", "Mo 4.803 -1.601 9.762", "Si 3.220 0.018 11.039", "Si 3.202 0.000 0.650", "Mo 4.803 -1.601 1.951", "Si 3.203 0.001 3.236", "Si 4.803 -1.601 4.571", "Mo 6.404 -3.202 5.858", "Si 4.803 -1.601 7.147", "Si 6.386 -3.220 8.485", "Mo 8.005 -4.803 9.762", "Si 6.387 -3.220 11.039", "Si 3.202 3.202 0.662", "Mo 4.803 1.601 1.952", "Si 3.202 3.202 3.239", "Si 4.803 1.601 4.579", "Mo 6.404 0.000 5.859", "Si 4.803 1.601 7.179", "Si 6.386 0.017 8.485", "Mo 8.005 -1.601 9.762", "Si 6.387 0.018 11.039", "V 4.803 -4.803 9.762"]}}, "guest_on_a_face_r2SCAN": {"face": "upper", "height_over_the_host's_outermost_atom_ang": -1.14, "neighbours_ang": "4 Si at 2.532, 4 Si at 2.618, 1 Si at 2.641", "bader_charge_e": 0.85, "moment_muB": 0.88, "work_function_eV": {"upper_face": 4.53, "lower_face": 4.59}, "moment_muB_per_cell": 1.34, "starts_on_the_coarser_mesh": [{"start": "one of the search's, from 6 μB on the guest", "ended": "as the one given"}, {"start": "one of the search's, from 2 μB on the guest", "energy_eV": 0.0}], "structure": {"cell_ang": [[6.404, 0.0, 0.0], [0.0, 6.404, 0.0], [0.0, 0.0, 22.9]], "atoms_ang": ["Si 0.000 0.000 6.358", "Mo 1.602 -1.602 7.571", "Si 0.002 -0.002 8.846", "Si 1.602 -1.602 10.159", "Mo 3.203 -3.203 11.446", "Si 1.602 -1.602 12.734", "Si 3.209 -3.208 14.047", "Si 3.205 -3.204 16.514", "Si 0.000 3.201 6.358", "Mo 1.602 1.601 7.572", "Si 0.002 3.203 8.846", "Si 1.602 1.601 10.159", "Mo 3.203 0.000 11.446", "Si 1.602 1.601 12.734", "Si 3.209 0.005 14.047", "Mo 4.804 -1.602 15.294", "Si 3.205 0.001 16.514", "Si 3.204 0.000 6.358", "Mo 4.804 -1.602 7.572", "Si 3.202 -0.002 8.846", "Si 4.804 -1.602 10.159", "Mo 6.405 -3.203 11.446", "Si 4.804 -1.602 12.734", "Si 6.400 -3.208 14.047", "Mo 8.006 -4.804 15.294", "Si 6.403 -3.204 16.514", "Si 3.204 3.201 6.358", "Mo 4.804 1.601 7.577", "Si 3.202 3.203 8.846", "Si 4.804 1.601 10.159", "Mo 6.405 0.000 11.446", "Si 4.804 1.601 12.734", "Si 6.400 0.005 14.047", "Mo 8.006 -1.602 15.337", "Si 6.403 0.001 16.514", "V 4.804 -4.804 15.375"]}}, "clean_slab_r2SCAN": {"work_function_eV": 4.6, "largest_move_from_the_crystal's_sites_ang": 0.11}, "rigid_opening_with_guests_r2SCAN": {"columns": ["opening_ang", "energy_J_per_m2", "traction_GPa", "largest_moment_muB"], "rows": ["0 | 0.0 | -0.12 | –", "0.25 | 0.389 | 26.6 | –", "0.45 | 1.005 | 33.6 | –", "0.58 | 1.45 | 34.5 | –", "0.65 | 1.691 | 34.3 | –", "0.9 | 2.513 | 31.1 | –", "1.4 | 3.777 | 19.0 | –", "2.2 | 4.62 | 5.04 | 0.76", "apart | 4.98 | – | 0.84"]}, "rigid_opening_clean_r2SCAN": {"columns": ["opening_ang", "energy_J_per_m2", "traction_GPa"], "rows": ["0 | 0.0 | 0.0", "0.25 | 0.401 | 27.4", "0.45 | 1.034 | 34.5", "0.58 | 1.489 | 35.4", "0.65 | 1.736 | 35.1", "0.9 | 2.577 | 31.8", "1.4 | 3.857 | 18.7", "2.2 | 4.687 | 5.09", "apart | 5.039 | –"]}, "notes_on_the_results": {"doubts": ["From either of two starts, a single point for PBEsol's value kept under half the moments of the state that it repeats, so it may be another magnetic state's."]}, "run_times": ["r²SCAN relaxation of the crystal, in VASP (3 atoms): 440 s on 16 vCPUs (AMD EPYC).", "a search of cuts and their faces on the learned potential PET-MAD (9 atoms): 59 s on 16 vCPUs (Intel Xeon).", "r²SCAN relaxation of a slab, in VASP (9 atoms): 159 s on 16 vCPUs (Intel Xeon).", "r²SCAN trial of moments, in VASP (9 atoms): 284 s on 16 vCPUs (AMD EPYC).", "r²SCAN relaxation of a slab, from a shake, in VASP (9 atoms): 330 s on 16 vCPUs (AMD EPYC).", "a search of faces in a wider cell on the learned potential PET-MAD (36 atoms): 459 s on 16 vCPUs (AMD EPYC).", "r²SCAN relaxation of a slab, in VASP, 3 runs (36 atoms): 299 to 1,683 s each on 32 vCPUs (AMD EPYC, Intel Xeon).", "r²SCAN trial of moments, in VASP, 5 runs (36 atoms): 692 to 1,728 s each on 32 vCPUs (AMD EPYC).", "r²SCAN relaxation of a slab, from a shake, in VASP (36 atoms): 1,895 s on 32 vCPUs (AMD EPYC).", "a search of a guest's sites on the learned potential PET-MAD (36 atoms): 66 s on 16 vCPUs (Intel Xeon).", "r²SCAN single point of the closed cell, in VASP, 3 runs (36 atoms): 225 to 940 s each on 32 vCPUs (AMD EPYC, Intel Xeon).", "r²SCAN single point of a slab, in VASP, 4 runs (36 atoms): 482 to 2,821 s each on 32 vCPUs (AMD EPYC, Intel Xeon).", "r²SCAN single point of a partly opened cut, in VASP, 14 runs (36 atoms): 621 to 5,388 s each on 32 vCPUs (AMD EPYC, Intel Xeon).", "PBEsol relaxation of the crystal, in VASP (3 atoms): 74 s on 16 vCPUs (AMD EPYC).", "PBEsol single point of the closed cell, in VASP, 2 runs (36 atoms): 348 to 419 s each on 32 vCPUs (AMD EPYC).", "PBEsol single point of a slab, in VASP, 6 runs (36 atoms): 273 to 1,725 s each on 32 vCPUs (AMD EPYC, Intel Xeon).", "PBEsol single point of a partly opened cut, in VASP, 2 runs (36 atoms): 374 to 446 s each on 32 vCPUs (AMD EPYC, Intel Xeon).", "RPBE relaxation of the crystal, in VASP (3 atoms): 117 s on 16 vCPUs (AMD EPYC).", "RPBE single point of the closed cell, in VASP, 2 runs (36 atoms): 337 to 510 s each on 32 vCPUs (AMD EPYC).", "RPBE single point of a slab, in VASP, 6 runs (36 atoms): 384 to 1,383 s each on 32 vCPUs (AMD EPYC, Intel Xeon).", "RPBE single point of a partly opened cut, in VASP, 2 runs (36 atoms): 376 to 492 s each on 32 vCPUs (Intel Xeon).", "r²SCAN+rVV10 single point of the closed cell, in VASP, 2 runs (36 atoms): 371 to 390 s each on 32 vCPUs (AMD EPYC, Intel Xeon).", "r²SCAN+rVV10 single point of a slab, in VASP, 4 runs (36 atoms): 496 to 2,565 s each on 32 vCPUs (AMD EPYC).", "r²SCAN+rVV10 single point of a partly opened cut, in VASP, 2 runs (36 atoms): 721 to 942 s each on 32 vCPUs (AMD EPYC, Intel Xeon).", "r²SCAN relaxation of the crystal with its guest, in VASP, 2 runs (36 atoms): 1,979 to 2,636 s each on 32 vCPUs (AMD EPYC)."]}